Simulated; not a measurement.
{"formula": "La2Ni15Ag2", "space_group": "R-3m", "property": "magnetic ground state among collinear orders", "method": {"name": "r²SCAN", "program": "dft", "known_error": "On metals of V to Ni other than oxides and halides in our tests, it told rightly whether a magnet has a net moment or is an antiferromagnet in 82 of 96, made strong magnets' net moments 14% too large on average, and gave moments to 13 of 22 that have no magnetic order. Its competing phases and elements may have used any of our builds. Put on one zero, their energies agreed within 0.13 meV per atom in nine of ten, but about one magnetic run in fifty ended in another state."}, "notes": ["The moments are spins alone, and a site's is that within a sphere whose radius is about 0.4 of its atom's shortest bond.", "A label such as Ni1 counts that element's sites, in the structure's order.", "Moments that are too large can reverse the polarisation's sign, as they do in iron.", "In our tests r²SCAN made most magnetic metals' net moments too large, a few by over half. A weak moment can be several times too large, and even a large one may not be real."], "caution": "Some of these results are doubtful; see the notes after them.", "values": {"magnetic_order": "ferromagnetic", "kind_of_order_is_decided_in_this_method": true, "net_moment_μB_per_formula_unit": 6.81, "magnetisation_T": 0.31, "site_moments_μB": {"La": -0.1, "Ni1": 0.54, "Ni2": 0.58, "Ni3": 0.51}, "spin_polarisation_at_fermi_level_percent": -70, "list_of_orders": [{"order": "parallel spins", "energy_meV_per_magnetic_atom": 0}, {"order": "spins opposed in half of the Ni1–Ni2 pairs at 2.41 Å, none of the Ni1–Ni3 pairs at 2.46 Å and all of the Ni2–Ni2 pairs at 2.52 Å (0.4 μB on Ni)", "energy_meV_per_magnetic_atom": 27}, {"order": "spins opposed in half of the Ni1–Ni2 pairs at 2.41 Å, none of the Ni1–Ni3 pairs at 2.46 Å and none of the Ni2–Ni2 pairs at 2.52 Å (0.4 μB on Ni)", "energy_meV_per_magnetic_atom": 29}]}, "structure": {"cell": {"a": 8.496, "c": 12.2}, "sites": [["La", "6c", 0, 0, 0.348], ["Ni", "9d", 0.5, 0, 0.5], ["Ni", "18f", 0.2967, 0, 0], ["Ni", "18h", 0.1677, 0.8323, 0.1772], ["Ag", "6c", 0, 0, 0.1041]], "relaxed_in": "r²SCAN", "starting_structure": "a guess, made by putting other elements into a known structure and scaling its cell"}, "ground_state": {"method": "r²SCAN", "program": "dft", "energy_above_hull_meV_per_atom": 84}, "notes_on_the_results": {"notes": ["By their coarse meshes of k-points, the list's energies can be several meV off.", "The polarisation is averaged over about 0.1 eV, and is negative since it favours the minority spin.", "This is the lowest state found from 11 collinear starts. The list's distances and energies, per Ni, are from rougher runs with fewer k-points, on the structure relaxed from parallel spins. With the two compared states relaxed and with the full k-points, the best other state lies 25 meV per Ni higher. The list leaves out further states, from +29 up."]}}